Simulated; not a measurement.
{"formula": "Cs2TcP2", "space_group": "Ibam", "property": "plasma frequency and Fermi velocity", "method": {"name": "r²SCAN+rVV10", "program": "The DFT code and BoltzTraP2 26.3.1", "known_error": "In our tests on 28 metals, its plasma frequencies missed the measured ones by 13% in the median and were mostly too high, most of all in the magnets Fe and FeSn, at 1.7 and 2.6 times the measured."}, "notes": ["BoltzTraP2 interpolated the bands from 308 irreducible k-points. The sums over the Fermi surface are at 300 K, without spin–orbit coupling. The plasma frequency is Drude's, unscreened. All electrons are taken to have one mean free path λ, which isn't calculated. Correlations that make electrons heavier are left out.", "These are the figures of the magnetic order that is given, and can change much with that order."], "caution": "Some of these results are doubtful; see the notes after them.", "values": {"plasma_frequency_eV": 1.86, "rms_fermi_velocity_1e5_m_per_s": 2.6, "resistivity_times_mean_free_path_1e-16_ohm_m2": 43.3, "lowest_plasma_frequency_eV": 0.47, "highest_plasma_frequency_eV": 3.09, "resistivity_times_mean_free_path_along_best_axis_1e-16_ohm_m2": 17.1, "resistivity_times_mean_free_path_along_worst_axis_1e-16_ohm_m2": 372, "spin_polarisation_of_current_percent": 13}, "structure": {"cell": {"a": 7.674, "b": 13.972, "c": 6.033}, "sites": [["Cs", "8j", 0.1519, 0.345, 0], ["Tc", "4a", 0, 0, 0.25], ["P", "8j", 0.1593, 0.0874, 0]], "relaxed_in": "r²SCAN+rVV10", "starting_structure": "a guess, made by putting other elements into another crystal's structure, and relaxing or resizing it with learned potentials"}, "ground_state": {"method": "r²SCAN+rVV10", "program": "dft", "energy_above_hull_meV_per_atom": 0, "magnetic_order": "ferromagnetic", "kind_of_order_is_decided_in_this_method": false}, "notes_on_the_results": {"notes": ["The plasma frequency is 3.09 eV along c, 0.80 along b and 0.47 along a, with a root mean square of 1.86.", "The resistivity times λ is 17.1 × 10⁻¹⁶ Ω m² along c, 125 along b and 372 along a, with a harmonic mean of 43.3.", "The mean plasma frequency is 1.40 eV for the majority spin and 1.23 eV for the minority spin, which add in squares. In these sums the two spins have 0.43 and 0.21 states per eV and atom, with root-mean-square velocities of 2.39 and 2.99 × 10⁵ m/s. With one relaxation time, the current's spin polarisation is 13%, in favour of the majority spin.", "Its free electrons move almost only along one direction. Such a metal often opens a gap by a Peierls distortion, which needs a larger cell or less symmetry than the relaxation allows.", "The remaining notes are on the crystal's structure and ground state.", "The magnetic order is undecided, since the lowest states are too close to rank with confidence. DFT often gives a metal weak moments that the real one lacks, so this one's may not be real."]}, "run_times": {"this_property": ["r²SCAN+rVV10 single point with band energies, 5 runs (10 atoms, 256 k-points, spin-polarised): from 18 s (bands at 308 k-points) to 60 s (bands at 320 k-points) on 16 vCPUs, summing to 3.3 min.", "BoltzTraP2, band interpolation and Boltzmann transport, 3 runs (10 atoms, 8 bands): from 3 s (48 irreducible k-points) to 4 s (308 irreducible k-points) on 4 vCPUs (AMD EPYC), summing to 11 s.", "Together these used 53 vCPU-minutes."]}}